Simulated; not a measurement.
{"material": "Fm-3m ScN(100) on P-31m CdAs₂O₆(10-10)", "family": "junctions of semiconductors and insulators", "design": {"substrate": "CdAs2O6", "film": "ScN", "fit": 1}, "method": "One abrupt interface between two stoichiometric slabs in vacuum, at 0 K, with the film strained to the substrate. Indices are on the axes of each space group's standard setting. Each crystal was relaxed beforehand in r²SCAN+rVV10 in VASP. The learned potential PET-MAD ranked its faces and endings, and with D3 chose the arrangement, and but for magnetic metals and some other magnets set the film's thinning and inner displacements and each slab's far face, which DFT holds as they are. r²SCAN+rVV10 in our DFT code (PAW, 480 eV, dipole correction) relaxed up to 6 Å on each side of the interface, and the same atoms of each slab alone, for up to three pairs of endings. The values are those of the pair with the highest work of separation less the cost of its two cuts, which is the potential's less what the bare slabs gain in DFT. Band edges are those of the unstrained bulk crystals in HSE06, plus any spin–orbit shift from r²SCAN in VASP, lined up by the atoms' potentials in each slab's middle, and followed to the interface along any field there.", "check_against_measurements": {"summary": "The valence offsets were compared with published measurements on 103 pairs, whatever face was measured, and the conduction offsets on 40, many of them derived from measured gaps. They were 0.91 and 0.93 eV off (root mean square). Half of the valence offsets were within 0.38 eV, but 19 missed by over 1 eV, and the worst by 3.9 eV. Sorted afterwards, those with a face that is said to be made neutral by a partly filled plane, or with a warning of a field, did no better than predicting no change, and those with a gap of over 6 eV were about 1.2 eV off. The work and the dipole are unchecked. About a fifth of the library was added after this comparison: most of its magnets, ordered alloys and semimetals, every crystal of over 24 atoms, and those with Pr, Nd or a noble gas.", "properties": {"valence offset": {"bar": "missed, with a mean error in a change of 0.92 eV, against a bar of 0.35 and 1.76 for predicting no change", "least_change_taken_as_resolved": "0.95 eV"}, "conduction offset": {"bar": "missed, with a mean error in a change of 0.70 eV, against a bar of 0.35 and 1.42 for predicting no change", "least_change_taken_as_resolved": "0.95 eV"}}}, "known_limit": "Our DFT code often warns that a k-mesh, which is shifted off Γ, lacks the crystal's symmetry. For 107 bulk crystals with that warning, the HSE06 gaps were within 0.1 eV of VASP's. Its effect on the slabs is untested.", "warnings": ["Nothing tests how far the two crystals would react in time, or whether this interface could be grown. Other faces, endings or oxygen contents can give very different values."], "caution": "Some of these results are doubtful; see the notes after them.", "substrate": {"formula": "CdAs2O6", "space_group": "P-31m", "lattice_lengths_A": [4.844, 4.844, 4.877], "face": "(10-10)", "cells_in_the_ending": 1, "outer_planes_before_relaxing": "AsO₂, CdO₂ at 1.6 Å, AsO₂ at 3.1 Å", "on_the_relaxed_bare_face": "each element's outermost atom lies at a depth of 0.0 Å for O, 1.1 Å for As and 2.0 Å for Cd", "hse06_gap_eV": 4.22, "r2scan_rvv10_gap_without_spin_orbit_coupling_eV": 3.05, "spin_orbit_coupling_included": true, "bare_ionisation_energy_eV": 10.49, "bare_electron_affinity_eV": 6.26}, "film": {"formula": "ScN", "space_group": "Fm-3m", "lattice_lengths_A": [4.503, 4.503, 4.503], "face": "(100)", "cells_in_the_ending": 1, "outer_planes_before_relaxing": "ScN, ScN at 2.3 Å", "on_the_relaxed_bare_face": "each element's outermost atom lies at a depth of 0.0 Å for N and 0.0 Å for Sc", "note": "The lattice lengths are the unstrained crystal's, and the bare levels the strained film's.", "hse06_gap_eV": 0.92, "r2scan_rvv10_gap_without_spin_orbit_coupling_eV": 0.32, "spin_orbit_coupling_included": false, "bare_ionisation_energy_eV": 3.81, "bare_electron_affinity_eV": 2.89}, "fit": "5 cells of ScN(100) on 2 of CdAs₂O₆(10-10), with [031] along [1-21-3], in 47.3 Å² and 190 atoms; the film is strained by −3.1% and −3.8% in the plane and +1.8% along its normal", "values": {"valence_offset_eV": 4.78, "conduction_offset_eV": 1.48, "work_of_separation_J_per_m2": 0.98, "shortest_distance_across_A": 2.23, "interface_dipole_eV": -1.89, "alignment": "a broken gap (type III), with the lower conduction edge in CdAs₂O₆ and the higher valence edge in ScN"}, "standard_errors": {"valence_offset_eV": 0.2, "conduction_offset_eV": 0.2, "interface_dipole_eV": 0.2}, "definitions": {"valence_offset_eV": "The film's valence edge less the substrate's.", "conduction_offset_eV": "The film's conduction edge less the substrate's.", "work_of_separation_J_per_m2": "The energy to part the interface into two relaxed slabs, with the film still strained.", "shortest_distance_across_A": "The shortest distance between an atom of the substrate and one of the film.", "interface_dipole_eV": "How far joining raises the film's levels against the substrate's, from where a common vacuum level puts them.", "standard_errors": "Rough allowances for tied endings, a field in a slab, charge in r²SCAN's bands or a semimetal's gap on the k-mesh. They aren't statistical, and leave out the method's own error."}, "search": ["the learned potential PET-MAD, with D3's dispersion, relaxed 32 placings, and has a work of separation of 1.66 J/m² for this one", "CdAs₂O₆ ends, before relaxing and in one cell of its face, in AsO₂, CdO₂ at 1.6 Å, AsO₂ at 3.1 Å", "ScN ends, before relaxing and in one cell of its face, in ScN, ScN at 2.3 Å"], "other_endings": [], "bonding": "shortest distance across 2.23 Å (Sc–O, the film's atom first); contacts within 1.17 times their covalent radii and 0.7 Å of both atoms' shortest: Sc–O 8.5 per nm² at 2.23–2.63 Å", "structure": {"cell_A": [[4.844, 4.877, 0.0], [-4.844, 4.877, 0.0], [0.0, 0.0, 57.6]], "symbols": "O O As Cd O O As O O O O As Cd O O As O O O O As Cd O O As O O O O As Cd O O As O O O O As Cd O O As O O O O As Cd O O As O O O O As Cd O O As O O O O As Cd O O As O O O O As Cd O O As O O O O As Cd O O As O O Sc N Sc N Sc N Sc N Sc N Sc N Sc N Sc N Sc N Sc N Sc N Sc N Sc N Sc N Sc N Sc N Sc N Sc N Sc N Sc N Sc N Sc N Sc N Sc N Sc N Sc N Sc N Sc N Sc N Sc N Sc N Sc N Sc N Sc N Sc N Sc N Sc N Sc N Sc N Sc N Sc N Sc N Sc N Sc N Sc N Sc N Sc N Sc N Sc N Sc N", "substrate_atoms": 90, "positions_from_the_learned_potential_A": [[-1.24, 6.32, 7.04], [1.26, 3.41, 7.02], [-2.42, 7.31, 7.64], [-0.0, 4.88, 8.64], [3.12, 3.44, 8.96], [-3.12, 6.31, 8.97], [-2.42, 7.31, 10.37], [0.92, 3.47, 10.48], [-0.92, 6.28, 10.48], [-3.33, 6.3, 11.57], [3.33, 3.46, 11.57], [-0.0, 2.44, 11.71], [-2.42, 4.88, 13.11], [0.6, 3.46, 13.11], [-0.6, 6.29, 13.11], [-0.0, 7.32, 14.51], [3.33, 3.46, 14.69], [-3.33, 6.29, 14.69], [-0.91, 6.29, 15.73], [0.91, 3.46, 15.73], [-2.42, 7.32, 15.91], [-0.0, 4.88, 17.31], [3.02, 3.46, 17.31], [-3.02, 6.29, 17.31], [2.42, 2.44, 18.7], [0.91, 3.46, 18.88], [-0.91, 6.29, 18.88], [-3.33, 6.29, 19.93], [3.33, 3.46, 19.93], [0.0, 2.44, 20.1], [-2.42, 4.88, 21.5], [0.6, 3.46, 21.5], [-0.6, 6.29, 21.5], [-0.0, 7.32, 22.86], [3.33, 3.49, 23.13], [-3.34, 6.29, 23.06], [-0.9, 6.3, 24.12], [0.91, 3.43, 24.2], [-2.42, 7.29, 24.25], [4.8, 4.85, 25.62], [3.07, 3.35, 25.82], [-3.02, 6.16, 25.62], [-2.18, 6.93, 26.97], [1.48, 2.55, 27.98], [-0.88, 5.98, 27.43], [-1.24, 1.44, 7.04], [1.26, 8.29, 7.02], [2.43, 7.31, 7.64], [4.84, 4.88, 8.64], [-1.72, 3.44, 8.96], [1.72, 6.31, 8.97], [2.42, 7.31, 10.37], [0.92, 8.35, 10.48], [-0.92, 1.4, 10.48], [1.51, 6.3, 11.57], [-1.51, 3.46, 11.57], [-0.0, 7.31, 11.71], [2.42, 4.88, 13.11], [0.6, 8.34, 13.11], [-0.6, 1.42, 13.11], [-0.0, 2.44, 14.51], [-1.51, 3.46, 14.69], [1.51, 6.29, 14.69], [-0.91, 1.42, 15.73], [0.91, 8.34, 15.73], [-2.42, 2.44, 15.91], [4.84, 4.88, 17.31], [-1.82, 3.46, 17.31], [1.82, 6.29, 17.31], [2.42, 7.32, 18.7], [0.91, 8.34, 18.88], [-0.91, 1.42, 18.88], [1.51, 6.29, 19.93], [-1.51, 3.46, 19.93], [0.0, 7.32, 20.1], [2.42, 4.88, 21.5], [0.6, 8.34, 21.5], [-0.6, 1.42, 21.5], [-0.0, 2.44, 22.86], [-1.51, 3.46, 23.06], [1.51, 6.26, 23.13], [-0.92, 1.45, 24.2], [0.9, 8.34, 24.11], [-2.42, 2.46, 24.25], [0.05, 4.91, 25.62], [-1.83, 3.6, 25.61], [1.77, 6.41, 25.82], [-2.67, 2.84, 26.97], [0.87, 8.66, 27.43], [-1.48, 2.35, 27.98], [-0.49, 0.98, 50.56], [-1.46, 2.93, 50.58], [-1.46, 2.93, 48.34], [-0.49, 0.98, 48.35], [-0.49, 0.98, 46.09], [-1.46, 2.93, 46.09], [-1.46, 2.93, 43.8], [-0.49, 0.98, 43.8], [-0.49, 0.98, 41.51], [-1.46, 2.93, 41.51], [-1.46, 2.93, 39.21], [-0.49, 0.98, 39.21], [-0.49, 0.98, 36.92], [-1.46, 2.93, 36.92], [-1.46, 2.93, 34.65], [-0.49, 0.98, 34.7], [-0.48, 0.98, 32.39], [-1.46, 2.93, 32.43], [-1.45, 2.91, 30.1], [-0.48, 0.95, 30.25], [-2.43, 4.88, 50.56], [1.45, 1.95, 50.58], [1.45, 1.95, 48.34], [-2.43, 4.88, 48.35], [-2.43, 4.88, 46.09], [1.45, 1.95, 46.09], [1.45, 1.95, 43.8], [-2.43, 4.88, 43.8], [-2.43, 4.88, 41.51], [1.45, 1.95, 41.51], [1.45, 1.95, 39.21], [-2.43, 4.88, 39.21], [-2.43, 4.88, 36.92], [1.45, 1.95, 36.92], [1.45, 1.95, 34.65], [-2.43, 4.88, 34.69], [-2.43, 4.88, 32.37], [1.45, 1.96, 32.43], [1.44, 1.97, 30.1], [-2.43, 4.88, 30.2], [-1.46, 7.8, 50.56], [2.41, 4.88, 50.58], [2.42, 4.88, 48.34], [-1.46, 7.81, 48.35], [-1.46, 7.81, 46.09], [2.41, 4.88, 46.09], [2.41, 4.88, 43.8], [-1.46, 7.81, 43.8], [-1.46, 7.81, 41.51], [2.41, 4.88, 41.51], [2.41, 4.88, 39.21], [-1.46, 7.81, 39.21], [-1.46, 7.81, 36.92], [2.41, 4.88, 36.92], [2.41, 4.88, 34.66], [-1.46, 7.81, 34.69], [-1.46, 7.79, 32.38], [2.41, 4.88, 32.41], [2.41, 4.88, 30.2], [-1.44, 7.82, 30.22], [1.45, 6.83, 50.56], [0.48, 8.78, 50.58], [0.48, 8.78, 48.34], [1.44, 6.83, 48.35], [1.45, 6.83, 46.09], [0.48, 8.78, 46.09], [0.48, 8.78, 43.8], [1.45, 6.83, 43.8], [1.45, 6.83, 41.51], [0.48, 8.78, 41.51], [0.48, 8.78, 39.21], [1.45, 6.83, 39.21], [1.45, 6.83, 36.92], [0.48, 8.78, 36.92], [0.48, 8.78, 34.65], [1.44, 6.83, 34.69], [1.44, 6.84, 32.38], [0.48, 8.78, 32.42], [0.48, 8.78, 30.09], [1.43, 6.82, 30.22], [0.48, 3.9, 50.56], [-0.49, 5.86, 50.58], [-0.49, 5.86, 48.34], [0.48, 3.9, 48.35], [0.48, 3.9, 46.09], [-0.49, 5.85, 46.09], [-0.49, 5.85, 43.8], [0.48, 3.9, 43.8], [0.48, 3.9, 41.51], [-0.49, 5.85, 41.51], [-0.49, 5.85, 39.21], [0.48, 3.9, 39.21], [0.48, 3.9, 36.92], [-0.49, 5.85, 36.92], [-0.49, 5.85, 34.65], [0.48, 3.91, 34.7], [0.46, 3.9, 32.39], [-0.5, 5.86, 32.42], [-0.49, 5.85, 30.09], [0.46, 3.93, 30.25]], "relaxed_positions_A": [[-1.24, 6.32, 7.04], [1.26, 3.41, 7.02], [-2.42, 7.31, 7.64], [-0.0, 4.88, 8.64], [3.12, 3.44, 8.96], [-3.12, 6.31, 8.97], [-2.42, 7.31, 10.37], [0.92, 3.47, 10.48], [-0.92, 6.28, 10.48], [-3.33, 6.3, 11.57], [3.33, 3.46, 11.57], [-0.0, 2.44, 11.71], [-2.42, 4.88, 13.11], [0.6, 3.46, 13.11], [-0.6, 6.29, 13.11], [0.0, 7.32, 14.51], [3.33, 3.46, 14.69], [-3.33, 6.29, 14.69], [-0.91, 6.29, 15.73], [0.91, 3.46, 15.73], [-2.42, 7.32, 15.91], [0.0, 4.88, 17.31], [3.02, 3.46, 17.31], [-3.02, 6.29, 17.31], [2.42, 2.44, 18.7], [0.91, 3.46, 18.88], [-0.91, 6.29, 18.88], [-3.33, 6.29, 19.93], [3.33, 3.46, 19.93], [0.0, 2.44, 20.1], [-2.42, 4.88, 21.5], [0.6, 3.46, 21.5], [-0.6, 6.29, 21.5], [-0.0, 7.32, 22.89], [3.33, 3.47, 23.11], [-3.34, 6.3, 23.07], [-0.89, 6.28, 24.11], [0.92, 3.44, 24.19], [-2.41, 7.28, 24.29], [4.8, 4.89, 25.72], [3.1, 3.34, 25.81], [-2.99, 6.17, 25.65], [-2.17, 6.96, 27.04], [1.43, 2.61, 27.96], [-0.87, 5.99, 27.47], [-1.24, 1.44, 7.04], [1.26, 8.29, 7.02], [2.43, 7.31, 7.64], [4.84, 4.88, 8.64], [-1.72, 3.44, 8.96], [1.72, 6.31, 8.97], [2.42, 7.31, 10.37], [0.92, 8.35, 10.48], [-0.92, 1.4, 10.48], [1.51, 6.3, 11.57], [-1.51, 3.46, 11.57], [-0.0, 7.31, 11.71], [2.42, 4.88, 13.11], [0.6, 8.34, 13.11], [-0.6, 1.42, 13.11], [0.0, 2.44, 14.51], [-1.51, 3.46, 14.69], [1.51, 6.29, 14.69], [-0.91, 1.42, 15.73], [0.91, 8.34, 15.73], [-2.42, 2.44, 15.91], [4.84, 4.88, 17.31], [-1.82, 3.46, 17.31], [1.82, 6.29, 17.31], [2.42, 7.32, 18.7], [0.91, 8.34, 18.88], [-0.91, 1.42, 18.88], [1.51, 6.29, 19.93], [-1.51, 3.46, 19.93], [0.0, 7.32, 20.1], [2.42, 4.88, 21.5], [0.6, 8.34, 21.5], [-0.6, 1.42, 21.5], [-0.0, 2.44, 22.9], [-1.51, 3.46, 23.07], [1.52, 6.28, 23.11], [-0.92, 1.44, 24.19], [0.89, 8.36, 24.11], [-2.43, 2.47, 24.29], [0.05, 4.87, 25.73], [-1.86, 3.59, 25.64], [1.75, 6.41, 25.81], [-2.68, 2.8, 27.04], [0.87, 8.65, 27.47], [-1.44, 2.28, 27.96], [-0.49, 0.98, 50.61], [-1.46, 2.93, 50.63], [-1.46, 2.93, 48.39], [-0.49, 0.98, 48.4], [-0.49, 0.98, 46.14], [-1.46, 2.93, 46.14], [-1.46, 2.93, 43.85], [-0.49, 0.98, 43.85], [-0.49, 0.98, 41.55], [-1.46, 2.93, 41.55], [-1.46, 2.93, 39.26], [-0.49, 0.98, 39.26], [-0.49, 0.98, 36.97], [-1.46, 2.93, 36.97], [-1.46, 2.93, 34.68], [-0.49, 0.98, 34.7], [-0.48, 0.98, 32.4], [-1.46, 2.93, 32.42], [-1.44, 2.91, 30.1], [-0.47, 0.95, 30.23], [-2.43, 4.88, 50.61], [1.45, 1.95, 50.63], [1.45, 1.95, 48.39], [-2.43, 4.88, 48.4], [-2.43, 4.88, 46.14], [1.45, 1.95, 46.14], [1.45, 1.95, 43.85], [-2.43, 4.88, 43.85], [-2.43, 4.88, 41.55], [1.45, 1.95, 41.55], [1.45, 1.95, 39.26], [-2.43, 4.88, 39.26], [-2.43, 4.88, 36.97], [1.45, 1.95, 36.97], [1.45, 1.95, 34.68], [-2.43, 4.88, 34.7], [-2.43, 4.88, 32.37], [1.45, 1.96, 32.42], [1.43, 1.97, 30.1], [-2.43, 4.88, 30.16], [-1.46, 7.81, 50.61], [2.42, 4.88, 50.63], [2.42, 4.88, 48.39], [-1.46, 7.81, 48.4], [-1.46, 7.81, 46.14], [2.42, 4.88, 46.14], [2.42, 4.88, 43.85], [-1.46, 7.81, 43.85], [-1.46, 7.81, 41.55], [2.42, 4.88, 41.55], [2.42, 4.88, 39.26], [-1.46, 7.81, 39.26], [-1.46, 7.81, 36.97], [2.42, 4.88, 36.97], [2.42, 4.88, 34.68], [-1.46, 7.81, 34.7], [-1.45, 7.8, 32.38], [2.42, 4.88, 32.4], [2.42, 4.88, 30.17], [-1.45, 7.82, 30.17], [1.45, 6.83, 50.61], [0.48, 8.78, 50.63], [0.48, 8.78, 48.39], [1.45, 6.83, 48.4], [1.45, 6.83, 46.14], [0.48, 8.78, 46.14], [0.48, 8.78, 43.85], [1.45, 6.83, 43.85], [1.45, 6.83, 41.55], [0.48, 8.78, 41.55], [0.48, 8.78, 39.26], [1.45, 6.83, 39.26], [1.45, 6.83, 36.97], [0.48, 8.78, 36.97], [0.48, 8.78, 34.68], [1.45, 6.83, 34.7], [1.44, 6.84, 32.38], [0.48, 8.78, 32.41], [0.48, 8.79, 30.07], [1.44, 6.82, 30.17], [0.48, 3.9, 50.61], [-0.49, 5.86, 50.63], [-0.49, 5.86, 48.39], [0.48, 3.9, 48.4], [0.48, 3.9, 46.14], [-0.49, 5.85, 46.14], [-0.49, 5.85, 43.85], [0.48, 3.9, 43.85], [0.48, 3.9, 41.55], [-0.49, 5.85, 41.55], [-0.49, 5.85, 39.26], [0.48, 3.9, 39.26], [0.48, 3.9, 36.97], [-0.49, 5.85, 36.97], [-0.49, 5.86, 34.68], [0.48, 3.91, 34.7], [0.47, 3.91, 32.4], [-0.5, 5.86, 32.41], [-0.5, 5.85, 30.06], [0.46, 3.93, 30.23]], "largest_force_eV_per_A": 0.063}, "notes_on_the_results": {"warnings": ["The slab of CdAs₂O₆ carries a field, by which its levels are put 0.51 eV lower at the interface than in its middle. The values are less sure for that.", "The slab of ScN carries a field, by which its levels are put 0.25 eV higher at the interface than in its middle. The values are less sure for that.", "In the slab of ScN, the elements' potentials have shifted from the bulk's by amounts that differ by 0.35 eV, and their mean places its edges.", "In r²SCAN's narrower gaps the two crystals' bands overlap, so charge that passes between them may make the offsets too small.", "The joined cell has rearranged, moving an atom of O in CdAs₂O₆ by 1.2 Å, and another search could end elsewhere.", "Alone, the slab of CdAs₂O₆ has rearranged, moving an atom of O by 1.3 Å, much as in the joined cell. Its bare levels are that slab's, and the work is measured against it."]}, "run_times": ["structure search with the learned potential PET-MAD and D3 (190 atoms): 706 s on 16 vCPUs (AMD EPYC).", "r²SCAN+rVV10 potentials and edges of a bulk crystal in our DFT code, 2 runs (2 to 9 atoms): 3 to 6 s each on 16 vCPUs (AMD EPYC).", "HSE06 band edges of a bulk crystal in our DFT code, 2 runs (2 to 9 atoms): 4 to 12 s each on 16 vCPUs (AMD EPYC).", "r²SCAN+rVV10 relaxation of a slab in our DFT code, 3 runs (90 to 190 atoms): 47 to 488 s each on 16 vCPUs (AMD EPYC).", "r²SCAN+rVV10 single point of a slab in our DFT code, 3 runs (90 to 190 atoms): 36 to 580 s each on 16 vCPUs (AMD EPYC)."]}